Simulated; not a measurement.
{"material": "amorphous Ge₂₉Si₁₆Sb₈S₂₈.₇Te₁₈.₃", "family": "chalcogenide glasses", "design": {"Ge": 29, "As": 0, "Sb": 8, "Si": 16, "Ga": 0, "chalcogens": {"S": 61, "Te": 39}}, "nominal_atomic_percent": {"Ge": 29, "Si": 16, "Sb": 8, "S": 28.67, "Te": 18.33}, "method": "One small cell of this glass, which a learned potential quenched from the melt. r²SCAN-D3 in the DFT code relaxed the atoms without spin, in a cell whose volume the potential had set, and HSE06 was run on the result. A gap lies between a cell's highest filled and lowest empty levels at Γ. The gap without tail states leaves about four orbitals per hundred atoms out of each band. The formation energy is from the elements' crystals, with no correction. The quench is many orders of magnitude faster than any real melt's, and the glass has no hydrogen or pores, so a deposited film may be denser or lighter. This composition may crystallise or unmix when it is really melted. In tests r²SCAN-D3 lowered the potential's resting cells by 20 to 75 meV/atom, so the potential's structures are approximate.", "check_against_measurements": "None of these values has been checked against measurements.", "atoms_in_the_cell": {"Ge": 23, "S": 23, "Sb": 6, "Si": 13, "Te": 14}, "shows_crystalline_order": false, "formation_energy_ev_per_atom": -0.147, "r2scan_gap_ev": 0.641, "r2scan_gap_without_tail_states_ev": 1.43, "hse06_gap_ev": 0.895, "hse06_gap_without_tail_states_ev": 1.781, "relaxation": {"converged": true, "steps": 14, "energy_change_ev": -2.404, "largest_force_left_ev_per_angstrom": 0.04}, "structure_from_the_learned_potential": {"cubic_cell_side_angstrom": 13.317, "positions_angstrom": {"Ge": [[11.766, 1.393, 8.466], [2.763, 7.355, 1.15], [8.958, 1.446, 2.603], [13.0, 2.559, 10.274], [0.517, 8.474, 0.718], [6.401, 12.574, 6.405], [11.696, 10.999, 2.597], [11.252, 13.131, 11.5], [2.148, 1.745, 10.006], [5.194, 7.44, 0.472], [7.193, 5.422, 4.445], [9.387, 2.802, 0.503], [9.549, 5.267, 0.938], [9.681, 6.115, 4.448], [2.427, 7.139, 3.657], [10.778, 10.286, 6.251], [9.356, 1.293, 8.774], [2.476, 11.339, 11.357], [3.241, 8.115, 5.866], [1.611, 12.691, 9.357], [12.845, 12.489, 7.996], [8.077, 2.386, 11.806], [8.464, 0.705, 6.592]], "S": [[3.127, 12.517, 7.623], [5.549, 9.427, 1.61], [8.197, 11.595, 0.887], [4.94, 12.337, 13.197], [12.545, 4.723, 9.697], [6.704, 6.835, 10.163], [4.42, 1.699, 5.642], [7.977, 8.472, 6.508], [3.979, 8.544, 10.24], [1.417, 12.931, 12.745], [0.649, 9.758, 11.967], [11.743, 2.833, 6.695], [0.813, 5.254, 6.585], [4.769, 9.808, 5.826], [3.94, 12.202, 3.371], [11.448, 11.752, 0.222], [0.128, 7.384, 3.888], [0.747, 10.572, 1.943], [6.853, 11.185, 8.221], [2.034, 2.63, 7.881], [1.417, 0.867, 4.899], [2.958, 4.967, 3.921], [6.917, 9.907, 11.645]], "Sb": [[7.404, 9.056, 4.13], [5.01, 1.223, 10.04], [1.359, 3.809, 2.496], [1.143, 8.956, 7.371], [8.559, 13.226, 10.901], [8.623, 3.739, 9.527]], "Si": [[5.685, 8.159, 11.52], [2.652, 1.034, 6.678], [5.15, 13.172, 1.857], [9.766, 12.395, 5.355], [7.431, 12.877, 2.456], [12.325, 4.663, 7.579], [3.353, 0.853, 4.004], [6.36, 10.758, 0.179], [13.251, 7.106, 5.99], [7.703, 11.665, 4.467], [5.328, 7.719, 8.76], [6.236, 9.374, 7.345], [0.192, 11.358, 0.021]], "Te": [[11.142, 4.529, 2.982], [6.191, 3.118, 8.295], [3.944, 2.134, 1.92], [9.954, 8.427, 3.165], [5.563, 2.904, 12.188], [10.831, 6.656, 6.889], [11.077, 10.825, 8.884], [4.434, 6.111, 7.064], [11.208, 0.324, 3.639], [8.054, 2.689, 4.768], [6.917, 5.393, 1.757], [11.836, 2.201, 12.744], [1.873, 5.13, 0.096], [0.074, 10.974, 5.689]]}}, "structure_relaxed_by_dft": {"cubic_cell_side_angstrom": 13.317, "positions_angstrom": {"Ge": [[11.807, 1.181, 8.618], [2.538, 7.728, 1.034], [8.942, 1.39, 2.469], [13.132, 2.442, 10.382], [0.124, 8.331, 0.579], [6.291, 12.534, 6.246], [10.964, 11.021, 1.969], [11.0, 13.185, 11.182], [2.301, 1.662, 10.214], [5.024, 7.419, 0.553], [7.506, 5.031, 4.585], [9.627, 3.01, 0.532], [10.367, 5.351, 1.125], [9.945, 5.946, 4.525], [2.336, 7.203, 3.538], [10.849, 10.189, 6.308], [9.329, 1.308, 8.727], [2.61, 11.113, 11.499], [3.273, 8.053, 5.79], [1.895, 12.588, 9.466], [12.959, 12.299, 8.348], [8.254, 2.544, 11.823], [8.468, 0.469, 6.563]], "S": [[3.165, 12.673, 7.545], [5.504, 9.511, 1.591], [8.031, 11.767, 0.715], [4.778, 12.549, 13.307], [12.591, 4.597, 9.77], [6.513, 6.983, 10.242], [4.58, 1.922, 5.724], [7.99, 8.571, 6.484], [3.691, 8.505, 10.066], [1.199, 12.799, 12.578], [0.565, 9.602, 11.802], [11.977, 2.631, 6.831], [0.88, 5.207, 6.564], [4.775, 9.738, 5.652], [3.792, 12.514, 3.424], [11.127, 11.43, 12.847], [0.103, 7.562, 3.986], [0.052, 10.623, 1.781], [6.598, 11.241, 8.192], [2.254, 2.749, 8.175], [1.501, 1.313, 5.014], [2.676, 4.973, 3.789], [6.497, 10.092, 11.547]], "Sb": [[7.417, 8.851, 4.04], [5.152, 1.275, 10.402], [1.157, 3.877, 2.262], [1.25, 8.921, 7.391], [8.293, 0.063, 10.831], [8.67, 3.785, 9.383]], "Si": [[5.295, 8.272, 11.531], [2.811, 1.301, 6.765], [5.091, 0.05, 1.939], [9.776, 12.211, 5.209], [7.354, 12.834, 2.469], [12.503, 4.49, 7.657], [3.424, 1.199, 4.098], [6.152, 10.887, 0.143], [13.302, 7.091, 6.072], [7.698, 11.483, 4.387], [5.22, 7.762, 8.727], [6.177, 9.39, 7.299], [13.247, 11.233, 13.033]], "Te": [[11.59, 4.226, 3.285], [6.067, 3.26, 8.566], [4.299, 2.463, 2.092], [10.141, 8.298, 3.284], [5.793, 3.032, 12.459], [10.969, 6.541, 7.029], [11.008, 10.72, 9.005], [4.374, 6.066, 7.075], [11.195, 0.167, 3.291], [8.693, 2.506, 4.871], [7.744, 4.962, 1.934], [11.991, 1.951, 12.743], [1.582, 5.432, 0.021], [0.186, 11.147, 5.955]]}}, "run_times": ["a learned potential's quench at 0.5 K/ps in LAMMPS, 4 melts to a run, 4 runs (399 to 401 atoms): 6,040 to 7,192 s each on 4 vCPUs (AMD EPYC, Intel Xeon).", "a learned potential's quench of 6 small cells in LAMMPS (80 atoms): 229 s on 4 vCPUs (AMD EPYC).", "r²SCAN-D3 relaxation, 6 runs (77 to 82 atoms): 119 to 263 s each on 16 vCPUs (AMD EPYC, Intel Xeon).", "r²SCAN-D3 single point, 6 runs (77 to 82 atoms): 8 to 16 s each on 16 vCPUs (AMD EPYC).", "HSE06 single point, 6 runs (77 to 82 atoms): 24 to 45 s each on 16 vCPUs (AMD EPYC, Intel Xeon)."]}